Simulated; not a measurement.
{"conductor": "CoSi2 (fluorite)", "boundary": "Σ3 (112)[1-10] symmetric tilt boundary", "disorientation_deg": 60.0, "guest": "B as an interstitial", "method": "Landauer transmission from plane-wave DFT, on a structure relaxed in r²SCAN.", "no_result": [{"guests_per_nm2": 0.96, "no_result": "The Co that the guest pushes out lies near a grain's middle, where our script needs perfect crystal to join the leads."}], "run_times": ["r²SCAN relaxation between two leads, in the DFT code (87 atoms): 24 s on one H200.", "r²SCAN relaxation of a bicrystal and its third vector, in the DFT code, 2 runs (198 to 199 atoms): 11 to 18 s each on one H100."]}